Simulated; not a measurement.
{"formula": "Cr2SbS2", "space_group": "P2_1/m", "property": "Bader charges", "method": {"name": "r²SCAN, with Bader's analysis of the density", "program": "our DFT code", "known_error": "In our tests on over 100 crystals, our DFT code's and VASP's mean charges of an element differed by 0.01 e in the median, and by about 0.3 e at most, in perchlorates, where our DFT code's match a calculation with all the electrons."}, "notes": ["Sites are numbered by element in the order of the structure's list, and are given only where an element's atoms differ by 0.05 e or more.", "A Bader charge is not an oxidation state: in a salt it's usually smaller, and in an alloy it also counts how the atoms share the space.", "Our own script averages the atoms' charges, and gives any maximum of the density on a bond between two like atoms of a non-metal or metalloid to those atoms.", "Electrons between the atoms, as in an electride, count as an atom's unless the density has a maximum there.", "The values leave out spin–orbit coupling.", "The remaining notes are on the crystal's structure and ground state.", "r²SCAN can give a metal moments that are too large, or that the real one lacks, and can choose the wrong order.", "r²SCAN's large moments on Cr made several metals' volumes over 5% too large in our tests."], "values": {"mean_charges_e": {"Cr": 1.15, "Sb": -0.44, "S": -0.93}, "charges_of_unlike_sites_e": {"Cr1": 1.21, "Cr2": 1.08, "S1": -1.0, "S2": -0.86}, "mean_basin_volumes_Å3": {"Cr": 10.7, "Sb": 28.3, "S": 24.8}}, "structure": {"cell": {"a": 6.621, "b": 3.546, "c": 8.818, "beta": 106.58}, "sites": [["Cr", "2e", 0.1385, 0.25, 0.1402], ["Cr", "2e", 0.3287, 0.25, 0.5263], ["Sb", "2e", 0.9879, 0.25, 0.6446], ["S", "2e", 0.489, 0.25, 0.3228], ["S", "2e", 0.7804, 0.25, 0.0012]], "relaxed_in": "r²SCAN", "starting_structure": "a guess, made by putting other elements into another crystal's structure, and relaxing or resizing it with learned potentials"}, "ground_state": {"method": "r²SCAN", "program": "our DFT code", "energy_above_hull_meV_per_atom": 108, "magnetic_order": "antiferromagnetic"}, "run_times": {"this_property": ["Our DFT code, r²SCAN single point with Bader charges (10 atoms, 432 k-points, spin-polarised): 67 s on 16 vCPUs (AMD EPYC)."]}}